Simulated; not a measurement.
{"formula": "Rb2VPoSe2", "space_group": "C2/m", "property": "altermagnetism and spin splitting", "method": {"name": "r²SCAN+rVV10", "program": "dft", "known_error": "Its classing of a given order agreed with a second analysis for all 137 antiferromagnets in our tests, so it is as sure as the calculated order and structure."}, "notes": ["These values belong to the calculated collinear order, which may well not be the real one, and another order would have others.", "The values leave out spin–orbit coupling.", "The remaining notes are on the crystal's structure and ground state.", "Nearly all the compounds of Po from which the hull is built are copies of like elements' compounds, so a missing competing phase is likelier than usual.", "Without a U, the gap in r²SCAN+rVV10 of a compound with moments on an open d shell can be several times too narrow.", "r²SCAN+rVV10 can choose the wrong magnetic order, or give one to a crystal that really has none."], "caution": "The crystal's structure or ground state is in some doubt; see the notes after the results.", "structure": {"cell": {"a": 13.989, "b": 7.353, "c": 10.239, "beta": 125.31}, "sites": [["Rb", "4i", 0.0762, 0, 0.3569], ["Rb", "4i", 0.2715, 0, 0.1534], ["V", "4i", 0.395, 0, 0.84], ["Po", "4i", 0.4008, 0, 0.592], ["Se", "4g", 0, 0.2437, 0], ["Se", "4i", 0.2092, 0, 0.7735]], "relaxed_in": "r²SCAN+rVV10", "starting_structure": "a guess, made by putting other elements into another crystal's structure, with its cell estimated from like compounds, by learned potentials and a fit to DFT's volumes"}, "values": {"is_altermagnet": false, "largest_spin_moment_within_a_sphere_μB": 0.53}, "ground_state": {"method": "r²SCAN+rVV10", "program": "dft", "energy_above_hull_meV_per_atom": 63, "magnetic_order": "antiferromagnetic"}, "notes_on_the_results": {"notes": ["In the calculated order, spins are opposed in all of the V–V pairs at 2.87 Å. The real crystal's pattern can be another.", "It isn't an altermagnet, since a translation takes one spin's atoms to the other's, which makes the two spins' bands the same at every k-point. None of the orders that were searched is one.", "The remaining notes are on the crystal's structure and ground state.", "The crystal's relaxation began in space group P-1 with 12 atoms in the primitive cell, and ended within 0.03 Å of the higher symmetry of space group C2/m.", "The ground state's band edges weren't searched for again with spin–orbit coupling, so its gap with that may be too wide."]}}